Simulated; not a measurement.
{"formula": "Pd5AgAs", "space_group": "P4/mmm", "property": "Bader charges", "method": {"name": "r²SCAN, with Bader's analysis of the density", "program": "our DFT code", "known_error": "In our tests on over 100 crystals, our DFT code's and VASP's mean charges of an element differed by 0.01 e in the median, and by about 0.3 e at most, in perchlorates, where our DFT code's match a calculation with all the electrons."}, "notes": ["Sites are numbered by element in the order of the structure's list, and are given only where an element's atoms differ by 0.05 e or more.", "A Bader charge is not an oxidation state: in a salt it's usually smaller, and in an alloy it also counts how the atoms share the space.", "Our own script averages the atoms' charges, and gives any maximum of the density on a bond between two like atoms of a non-metal or metalloid to those atoms.", "Electrons between the atoms, as in an electride, count as an atom's unless the density has a maximum there."], "values": {"mean_charges_e": {"Pd": -0.08, "Ag": 0.15, "As": 0.27}, "charges_of_unlike_sites_e": {"Pd1": -0.14, "Pd2": -0.07}, "mean_basin_volumes_Å3": {"Pd": 16.5, "Ag": 15.5, "As": 13.7}}, "structure": {"cell": {"a": 3.998, "c": 6.977}, "sites": [["Pd", "1a", 0, 0, 0], ["Pd", "4i", 0, 0.5, 0.2888], ["Ag", "1c", 0.5, 0.5, 0], ["As", "1b", 0, 0, 0.5]], "relaxed_in": "r²SCAN", "starting_structure": "a guess, made by putting other elements into a structure that a learned potential had relaxed, and scaling its cell"}, "ground_state": {"method": "r²SCAN", "program": "our DFT code", "energy_above_hull_meV_per_atom": 0, "magnetic_order": "none"}, "run_times": {"this_property": ["Our DFT code, r²SCAN single point with Bader charges (7 atoms, 810 k-points): 20 s on 4 vCPUs (Intel Xeon)."]}}